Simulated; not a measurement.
{"material": "P4/nmm CuMnAs(100) on Fm-3m ZrO₂(111)", "family": "metals on semiconductors and insulators", "design": {"substrate": "ZrO2 Fm-3m", "film": "CuMnAs", "fit": 1}, "method": "One abrupt interface between two stoichiometric slabs in vacuum, at 0 K, with the film strained to the substrate. Indices are on the axes of each space group's standard setting. Each crystal was relaxed beforehand in r²SCAN+rVV10 in VASP. The learned potential PET-MAD ranked its faces and endings, and with D3 chose the arrangement, and but for magnetic metals and some other magnets set the film's thinning and inner displacements and each slab's far face, which DFT holds as they are. r²SCAN+rVV10 in our DFT code (PAW, 480 eV, dipole correction) relaxed up to 6 Å on each side of the interface, and the same atoms of each slab alone, for up to three pairs of endings. The values are those of the pair with the highest work of separation less the cost of its two cuts, which is the potential's less what the bare slabs gain in DFT. Band edges are those of the unstrained bulk crystals in HSE06, plus any spin–orbit shift from r²SCAN in VASP, lined up by the atoms' potentials in each slab's middle, and followed to the interface along any field there.", "check_against_measurements": {"summary": "The barriers were compared with published measurements on 249 pairs, whatever face was measured and with a pair's two barriers related by its measured gap, and were 0.45 eV off for electrons and 0.53 for holes (root mean square), with the largest misses on wide gaps. Their differences between two substrates under one metal beat predicting none, though for electrons only narrowly without the gaps of over 5 eV, but those between two metals on one substrate didn't: they were 0.44 eV off against 0.38, though 70% of those measured at 0.2 eV or more had the right sign. The works were compared with those of 62 pairs, mostly from liquid drops on ceramics or glass and then raised by 28% (the median by which the solid metals' calculated surface energies exceed their liquids' measured surface tensions), and were 0.76 J/m² too high on average, most of all on nitrides, SiC and diamond, and their differences were worse than predicting none (1.04 against 0.54 J/m²). The dipole is unchecked. Where two metals' barriers were calculated to differ by 0.65 eV or more, the measured difference was typically a third of that, so a ranking of metals is the calculation's, and may not hold in real contacts. The 25 electron barriers that were calculated at 0.6 eV or less, with 1.5 eV or more for holes, were 0.5 eV too low on average. About a fifth of the library was added after this comparison: most of its magnets, ordered alloys and semimetals, every crystal of over 24 atoms, and those with Pr, Nd or a noble gas. Eleven electron barriers with those metals, seven of them Cr's, were then 0.77 eV off, or 0.43 without Cr on BN, which was 2.2 eV too low. Three more were stopped unfinished.", "properties": {"electron barrier": {"bar": "missed, with an error in a change of substrate of 0.63 eV, against a bar of 0.40 and 1.31 for predicting no change", "least_change_taken_as_resolved": "0.65 eV"}, "hole barrier": {"bar": "missed, with an error in a change of substrate of 0.80 eV, against a bar of 0.40 and 1.71 for predicting no change", "least_change_taken_as_resolved": "0.8 eV"}}, "failed": {"a barrier's change between two metals on one substrate": "an error of 0.44 eV, against a bar of 0.40 and 0.38 for predicting no change", "work of separation": "an error in a change of 1.04 J/m², against a bar of 0.45 and 0.54 for predicting no change"}}, "known_limit": "Against measurements of liquid metals on crystals with a gap, this method's works of separation did worse than predicting no change. They are those of ideal, clean faces, and can be many times the measured ones, above all on diamond, SiC and nitrides. Our DFT code often warns that a k-mesh, which is shifted off Γ, lacks the crystal's symmetry. For 107 bulk crystals with that warning, the HSE06 gaps were within 0.1 eV of VASP's. Its effect on the slabs is untested.", "warnings": ["r²SCAN often makes a magnetic metal's moments too large, as it may CuMnAs's.", "Nothing tests how far the two crystals would react in time, or whether this interface could be grown. Other faces, endings or oxygen contents can give very different values."], "substrate": {"formula": "ZrO2", "space_group": "Fm-3m", "lattice_lengths_A": [5.081, 5.081, 5.081], "face": "(111)", "cells_in_the_ending": 1, "outer_planes_before_relaxing": "O, Zr at 0.7 Å, O at 1.5 Å, O at 2.9 Å", "on_the_relaxed_bare_face": "each element's outermost atom lies at a depth of 0.0 Å for O and 0.8 Å for Zr", "hse06_gap_eV": 5.0, "r2scan_rvv10_gap_without_spin_orbit_coupling_eV": 3.89, "spin_orbit_coupling_included": true, "bare_ionisation_energy_eV": 7.88, "bare_electron_affinity_eV": 2.88}, "film": {"formula": "CuMnAs", "space_group": "P4/nmm", "lattice_lengths_A": [3.777, 3.777, 6.269], "face": "(100)", "cells_in_the_ending": 1, "outer_planes_before_relaxing": "CuMnAs, CuMnAs at 1.9 Å", "on_the_relaxed_bare_face": "each element's outermost atom lies at a depth of 0.0 Å for As, 0.2 Å for Cu and 0.2 Å for Mn", "space_group_note": "The group is that without the spins. The cell was relaxed in a magnetic order of lower symmetry.", "note": "The lattice lengths are the unstrained crystal's, and the bare levels the strained film's.", "bare_work_function_eV": 4.48}, "fit": "1 cell of CuMnAs(100) on 2 of ZrO₂(111), with [010] along [10-1], in 22.4 Å² and 63 atoms; the film is strained by −0.7% and −4.9% in the plane and +3.1% along its normal", "values": {"electron_barrier_eV": 1.49, "hole_barrier_eV": 3.5, "work_of_separation_J_per_m2": 1.3, "shortest_distance_across_A": 1.95, "interface_dipole_eV": 0.11}, "standard_errors": {}, "definitions": {"electron_barrier_eV": "The substrate's conduction edge less the Fermi level.", "hole_barrier_eV": "The Fermi level less the substrate's valence edge.", "work_of_separation_J_per_m2": "The energy to part the interface into two relaxed slabs, with the film still strained.", "shortest_distance_across_A": "The shortest distance between an atom of the substrate and one of the film.", "interface_dipole_eV": "How far joining raises the film's levels against the substrate's, from where a common vacuum level puts them."}, "search": ["the learned potential PET-MAD, with D3's dispersion, relaxed 32 placings, and has a work of separation of 2.23 J/m² for this one", "ZrO₂ ends, before relaxing and in one cell of its face, in O, Zr at 0.7 Å, O at 1.5 Å, O at 2.9 Å", "CuMnAs ends, before relaxing and in one cell of its face, in CuMnAs, CuMnAs at 1.9 Å", "the potential has no spin, and was given Ti in place of Mn", "in the search, magnetic CuMnAs kept its bulk's structure throughout"], "other_endings": [], "bonding": "shortest distance across 1.95 Å (Mn–O, the film's atom first); contacts within 1.17 times their covalent radii and 0.7 Å of both atoms' shortest: Mn–O 4.5 per nm² at 1.95 Å, As–Zr 4.5 per nm² at 3.15 Å, Cu–Zr 4.5 per nm² at 3.21 Å", "magnetism": ["bulk CuMnAs is antiferromagnetic, with 4.0 µB on Mn, which came lowest from 8 collinear starts in VASP's r²SCAN before it was relaxed, by 18 meV for each magnetic atom; longer and non-collinear orders weren't tried, and the real crystal's may differ", "in our DFT code's spheres, which differ from VASP's, its magnetic atoms nearest the interface have 3.5 µB on Mn, against 4.0 µB on Mn at the bare face; inside the slab they have 3.8 µB on Mn", "CuMnAs's cells are counted as magnetic ones, and its slab's moments needn't cancel", "with spins started as in the bulk, the joined cell has −4.5 µB, and its parts −4.6"], "moments_of_the_structures_atoms_bohr_magnetons": [-0.0, 0.0, -0.0, -0.0, 0.0, -0.0, -0.0, 0.0, -0.0, 0.0, 0.0, -0.0, 0.0, 0.0, 0.0, 0.0, 0.0, -0.0, -0.0, 0.0, 0.01, -0.0, 0.0, -0.0, -0.0, 0.0, -0.0, -0.0, 0.0, 0.0, 0.0, 0.0, -0.0, 0.0, 0.0, 0.0, 0.0, 0.0, 0.0, -0.0, 0.03, -0.02, -4.05, -0.0, -0.03, 3.82, 0.01, 0.0, -3.85, -0.01, -0.01, 3.84, 0.01, 0.0, -3.78, -0.0, -0.01, 3.74, 0.01, 0.02, -3.52, -0.02, -0.06], "structure": {"cell_A": [[3.593, 0.0, 0.0], [0.0, 6.223, 0.0], [0.0, 0.0, 46.08]], "symbols": "O Zr O O Zr O O Zr O O Zr O O Zr O O Zr O O Zr O O Zr O O Zr O O Zr O O Zr O O Zr O O Zr O O Zr O Mn Cu As Mn Cu As Mn Cu As Mn Cu As Mn Cu As Mn Cu As Mn Cu As", "substrate_atoms": 42, "positions_from_the_learned_potential_A": [[0.0, 2.07, 6.56], [3.59, 6.21, 7.36], [1.8, 1.04, 8.1], [0.0, 6.22, 9.5], [1.79, 1.03, 10.25], [0.0, 2.07, 10.98], [1.8, 1.04, 12.45], [0.0, 2.07, 13.18], [3.59, 0.0, 13.91], [0.0, 2.07, 15.38], [0.0, 0.0, 16.11], [1.8, 1.04, 16.85], [0.0, 0.0, 18.31], [1.8, 1.04, 19.05], [0.0, 2.07, 19.78], [1.8, 0.97, 21.22], [0.0, 2.11, 21.94], [0.0, 0.16, 22.82], [0.0, 2.37, 24.3], [3.59, 0.09, 24.87], [1.8, 0.98, 25.36], [1.8, 5.19, 6.56], [1.79, 3.1, 7.36], [0.0, 4.15, 8.1], [1.8, 3.11, 9.5], [3.59, 4.15, 10.25], [1.8, 5.18, 10.98], [3.59, 4.15, 12.45], [1.8, 5.19, 13.18], [1.8, 3.11, 13.91], [1.8, 5.19, 15.38], [1.8, 3.11, 16.11], [3.59, 4.15, 16.85], [1.8, 3.11, 18.31], [0.0, 4.15, 19.05], [1.8, 5.19, 19.78], [0.0, 4.24, 21.33], [1.8, 5.22, 21.96], [1.8, 2.99, 22.66], [1.79, 5.04, 24.1], [1.8, 3.15, 24.91], [3.59, 4.43, 25.94], [3.59, 4.43, 39.52], [1.79, 2.32, 39.52], [3.59, 0.68, 39.52], [1.79, 0.21, 37.57], [3.59, 2.32, 37.57], [1.79, 3.96, 37.57], [3.59, 4.43, 35.63], [1.79, 2.32, 35.63], [3.59, 0.68, 35.63], [1.79, 0.21, 33.68], [3.59, 2.32, 33.68], [1.79, 3.96, 33.68], [3.59, 4.43, 31.73], [1.79, 2.32, 31.73], [3.59, 0.68, 31.73], [1.79, 0.21, 29.78], [3.59, 2.32, 29.78], [1.79, 3.96, 29.78], [3.59, 4.43, 27.84], [1.79, 2.32, 27.84], [3.59, 0.68, 27.84]], "relaxed_positions_A": [[0.0, 2.07, 6.56], [3.59, 6.21, 7.36], [1.8, 1.04, 8.1], [0.0, 6.22, 9.5], [1.79, 1.03, 10.25], [0.0, 2.07, 10.98], [1.8, 1.04, 12.45], [0.0, 2.07, 13.18], [3.59, 0.0, 13.91], [0.0, 2.07, 15.38], [0.0, 0.0, 16.11], [1.8, 1.04, 16.85], [0.0, 0.0, 18.31], [1.8, 1.04, 19.05], [0.0, 2.07, 19.78], [1.8, 0.96, 21.2], [-0.0, 2.1, 21.98], [-0.0, 0.14, 22.83], [-0.0, 2.35, 24.26], [3.59, 0.05, 24.92], [1.8, 0.98, 25.39], [1.8, 5.19, 6.56], [1.79, 3.1, 7.36], [0.0, 4.15, 8.1], [1.8, 3.11, 9.5], [3.59, 4.15, 10.25], [1.8, 5.18, 10.98], [3.59, 4.15, 12.45], [1.8, 5.19, 13.18], [1.8, 3.11, 13.91], [1.8, 5.19, 15.38], [1.8, 3.11, 16.11], [3.59, 4.15, 16.85], [1.8, 3.11, 18.31], [0.0, 4.15, 19.05], [1.8, 5.19, 19.78], [-0.0, 4.24, 21.31], [1.8, 5.21, 21.98], [1.8, 3.0, 22.63], [1.8, 5.03, 24.09], [1.8, 3.14, 24.92], [3.59, 4.37, 25.88], [3.59, 4.46, 39.5], [1.8, 2.34, 39.5], [3.59, 0.7, 39.5], [1.8, 0.23, 37.55], [3.59, 2.34, 37.55], [1.8, 3.99, 37.55], [3.59, 4.46, 35.6], [1.8, 2.34, 35.6], [3.59, 0.7, 35.6], [1.8, 0.23, 33.66], [3.59, 2.34, 33.66], [1.8, 3.99, 33.66], [3.59, 4.46, 31.74], [1.8, 2.36, 31.74], [3.59, 0.68, 31.77], [1.8, 0.23, 29.77], [3.59, 2.32, 29.9], [1.8, 4.01, 29.85], [3.59, 4.29, 27.83], [1.8, 2.36, 28.03], [3.59, 0.72, 27.99]], "largest_force_eV_per_A": 0.072}, "run_times": ["structure search with the learned potential PET-MAD and D3 (63 atoms): 154 s on 16 vCPUs (AMD EPYC).", "r²SCAN+rVV10 potentials and edges of a bulk crystal in our DFT code (3 atoms): 3 s on 16 vCPUs (AMD EPYC).", "HSE06 band edges of a bulk crystal in our DFT code (3 atoms): 7 s on 16 vCPUs (Intel Xeon).", "r²SCAN+rVV10 relaxation of a slab in our DFT code, 3 runs (21 to 63 atoms): 63 to 878 s each on 16 vCPUs (Intel Xeon).", "r²SCAN+rVV10 single point of a slab in our DFT code, 3 runs (21 to 63 atoms): 38 to 347 s each on 16 vCPUs (AMD EPYC)."]}